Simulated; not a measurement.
{"series": "Pairs of Ti on a site of Hf with a defect on a site of O in zircon-type HfSiO4, at the charge 0", "what_changes": "the partner", "about": "These values are gathered from the members' own records, and the series may have further members that aren't given here. A pair of members is compared in the methods that have both. The methods disagree on it if two put it in opposite orders, each by more than any stated margin, and it's otherwise too close to tell if one is within that margin. Signs are counted likewise. A percentage is null where the mean size is within the margin. Agreement between methods doesn't show that they're right.", "quantities": [{"quantity": "the relaxation volume, in Å³", "methods_and_checks": ["Plane-wave PAW DFT, from supercells' stresses, with each method on its own lattice. Against measurements, and as a share of their mean size, HSE06 missed the volumes of 12 dopants in Si, Ge, GaAs and diamond by 20% on average, the pressure shifts of 16 levels in Si, Ge, GaAs and InP by 19%, and the traceless dipoles of 6 defects in Si and diamond by 26%, with every clear sign right. Most of those levels' shifts are largely the band's own. No other host was checked, and so no oxide or nitride."], "members": [{"member": "F on a site of O", "HSE06": -0.7, "DD-r²SCAN": -0.9, "r²SCAN": -0.8}, {"member": "N on a site of O", "HSE06": -4.6, "DD-r²SCAN": -4.5, "r²SCAN": -4.0}, {"member": "a vacancy of O", "HSE06": -9.9, "DD-r²SCAN": -9.8, "r²SCAN": -9.2}], "agreement": {"margin": 0.7, "all methods": {"on_each_member's_sign": {"agree": 2, "disagree": 0, "too_close_to_tell": 1}, "on_each_pair's_order": {"agree": 3, "disagree": 0}}, "DD-r²SCAN against HSE06": {"on_each_member's_sign": {"agree": 2, "disagree": 0, "too_close_to_tell": 1}, "on_each_pair's_order": {"agree": 3, "disagree": 0}, "mean_difference": 0.0, "mean_absolute_difference_as_percent_of_the_mean_size": 2.6, "mean_absolute_difference_in_changes_between_members_as_percent_of_their_mean_size": 3.3}, "r²SCAN against HSE06": {"on_each_member's_sign": {"agree": 2, "disagree": 0, "too_close_to_tell": 1}, "on_each_pair's_order": {"agree": 3, "disagree": 0}, "mean_difference": 0.4, "mean_absolute_difference_as_percent_of_the_mean_size": 9.2, "mean_absolute_difference_in_changes_between_members_as_percent_of_their_mean_size": 8.7}}}]}